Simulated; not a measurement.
{"film": "amorphous In–Ga–Zn oxide (In:Ga:Zn = 1:3:6)", "defect": "one F in place of an O", "series": "F atoms in place of O in amorphous In–Ga–Zn oxide (In:Ga:Zn = 1:3:6), from site to site", "method": "Plane-wave PAW DFT in our DFT code, at the one k-point (¼, ¼, ¼) and at the film's own fixed lattice. r²SCAN found the structures, with the middle of a smooth cutoff at 330 eV in the searches and then at 540 eV. HSE06, DD-PBE0 and HISS are single points at those structures, at 510 eV. DD-PBE0 has 1/ε∞ = 0.288 of exact exchange, by the film's calculated ε∞, and HISS is a double range-separated hybrid. An even number of electrons was relaxed without spin, and then tested for a lower magnetic state in r²SCAN, but not in the hybrids. \"HSE06, relaxed\" is no single point, but has each structure converged again in HSE06. At each charge DFT relaxed starting structures about the site. Where a first round of those gave a form of the wanted sort, with an even number of electrons, a learned potential proposed more. The lowest form of that sort was taken, which needn't be the lowest in the cell. Where hops were searched, it then settled, step by step, into any lower minimum that it reaches with its charge kept, either over less than 0.2 eV or, if that minimum is no hop away, by a way no higher than its lowest hop. The film wasn't annealed about it. At +1 it's the ion F⁻ at the chosen O's site, or within 2.5 Å of it. At −1, r²SCAN searched for a form that traps two further electrons on metals, of which one lies within 4.2 Å of that site or of the ion. Where there is none, or the level (+1/−1) lies over the conduction edge, it's a shallow donor as far as this search shows, and any such trap is at most metastable. Its starts had the ion at or beside its site, so that form and level are for an ion that has had no time to diffuse away. Parting into a neutral vacancy and a distant ion is often lower, and is estimated apart, where both were calculated. That adds the vacancy's formation energy to that of the added ion that is its cell's lowest in r²SCAN, with no interaction or barrier. Charge 0 wasn't searched, since all three traps of one electron that we tested gave it to the band in a larger cell. A hop moves the defect by over 1.5 Å, or changes which anions are bonded to each other. It keeps its charge all the way, and in r²SCAN has a barrier back of at least 0.15 eV. Ways on which the charge leaves for a band weren't aimed at, and don't count. A move of under 2.5 Å counts only if the ion both loses a metal and gains one. Changing places with an O was hardly searched. A hop may only cross the void that it's in, and leaving that can take several times as much, so the lowest doesn't show how mobile it is. Its hops were aimed at places between the film's atoms. Most leave its own site vacant, though an O may move in. Those by way of a second vacancy, which may be far lower, weren't searched. A hop's barrier is r²SCAN's highest saddle over the start, with no zero-point energy or correction for images. Where it has several, those within 0.1 eV of that one were tested too, and some lower ones, as where its prefactor is large. Its rate adds the waiting time over any of them that lengthens the wait by a quarter or more in some method. An untested one may still be the slowest. A rate is along that one way, and counts no time in any minimum but the start. A hop's end may fall further. A single hop may be undone, so these aren't the activation energies of diffusion. Climbing-image nudged elastic bands (NEBs) ran towards the likeliest neighbouring minima. A saddle was sought at each hump, and any that converged was relaxed down both sides, until saddles, or NEBs with no hump, joined the two ends, or a few rounds had run. The lowest hops found are given, with each sort of end in turn. Rates are from harmonic transition-state theory with quantum modes and no thermal expansion, times Skodje and Truhlar's tunnelling factor for a parabolic barrier. A prefactor is one saddle's rate divided by exp(−barrier/kT), so it includes the zero-point energy, which the barrier leaves out. Every method's rate has r²SCAN's prefactor, in which any other mode within 15 cm⁻¹ of zero counts as 15. The modes are the whole cell's, at the lower cutoff. Structures and charges are r²SCAN's. A way that was still unjoined after a few rounds of NEBs was dropped, unless those put it under every joined hop, in which case more were run. In, Ga and Zn count as bonded to O, F or N within 2.65, 2.35 and 2.5 Å, and to Cl within 0.35 more. Two anions are bonded within 2.1 Å, or 2.3 with Cl. A metal's count of O leaves out an added O₂. Its bond to O is broken or made if it passes that length by 0.15 Å on both sides.", "film's_making": "The film is modelled by 8 cubic, periodic and stoichiometric cells of 154 atoms, with no surface and no hydrogen of their own. A learned potential cooled each from a melt, at 10 K/ps from 1,900 to 700 K, at no pressure. r²SCAN relaxed the cells to zero pressure, though a cube keeps a shear stress of about 1 GPa, and aged them: it put a vacancy (neutral, and +2) or a proton at each O, or a hydride beside each metal atom, relaxed, undid that and relaxed again, and kept any form that was over 0.04 eV lower with no O–O or metal–metal bond. A wider search can still find lower ones. A sputtered or ALD film isn't made so, and its structure may differ.", "known_errors": "At 14 sites of seven such defects in two compositions, r²SCAN's search was repeated with about twice the starts and paths. Two, of F and Cl in an O's place, found lower starts and hadn't ended. Of the others' 14 lowest barriers, eight stayed within 0.05 eV, and six fell, by 3 to 23%, so a lower hop is often missed. Converged again in cells four times as large, in r²SCAN at the lower cutoff, 13 barriers moved by 0.06 eV (root mean square; 4% of their mean), and one of them by about 20%. Another, which moves 26 atoms, didn't converge there. At the same structures, 94 r²SCAN barriers, none of them O₂'s, differed in VASP by 0.05 eV (root mean square; 4% of their mean), and the oxide ion's by 9%. Against the RPA at the same structures, 131 barriers of F, Cl, N₂ and the oxide ion differed by 8% in r²SCAN, 4% in HSE06, 5% in DD-PBE0 and 14% in HISS (root mean squares, over their mean of 1.3 eV). These defects' prefactors weren't tested, and nor was the harmonic approximation.", "lab_check": "We know of no measured barrier or rate that is surely this defect's, so these values are unchecked.", "cell": {"atoms": "In7 Ga21 Zn42 O84", "side_Å": 12.53, "film's_density_g/cm³": 5.44}, "site": "cell 3, site 112 (GaZn3), an O that was chosen at random, apart from its cell's others", "charges": [{"charge": "+1", "start": {"it_is": "a fluoride ion", "its_anions": [{"atom": "F", "its_metals_(and_how_many_O_each_has)": "Zn at 2.06 Å (3 O), Zn at 2.19 Å (3 O), Zn at 2.21 Å (3 O), Zn at 2.23 Å (4 O)", "Bader_charge_e": -0.8}]}, "search": "54 relaxations at neighbouring places, 38 NEBs and 41 saddles, some of which may be the same", "hops": [{"hop": "F moves to another place", "its_move_Å": 3.26, "its_metals": {"kept": "none", "lost": "Zn4", "gained": "Ga2Zn"}, "from_its_site_at_the_start_and_the_end_Å": [1.1, 3.9], "an_O_ends_within_1_Å_of_where_it_was": false, "saddles_on_the_way": 3, "film's_change": {"furthest_move": "F by 3.26 Å", "move_over_0.5_Å": "1 F, 3 O, 1 In and 4 Zn", "bonds_broken": "1 In–O and 4 Zn–O", "bonds_made": "1 In–O, 1 Ga–O and 2 Zn–O"}, "saddle": {"its_unstable_mode_moves_most": "F", "its_anions": [{"atom": "F", "its_metals_(and_how_many_O_each_has)": "Ga at 1.99 Å (4 O), Zn at 2.12 Å (4 O)", "Bader_charge_e": -0.81}], "atoms_within_3.5_Å_of_the_moving_F_xyz": "F 0.00 0.00 0.00; Ga 1.55 -1.22 -0.21; Zn -1.07 -0.76 -1.67; O 1.78 -0.36 1.56; O -1.20 1.30 -1.80; O 0.42 -1.99 -1.49; Zn 0.11 -0.86 2.63; Ga 0.50 2.02 -1.91; Zn 2.26 1.46 1.45; O 1.50 2.74 -0.43; O -2.90 -1.13 -1.03; O -1.27 0.36 3.09; Zn -2.75 0.38 1.95; Zn -2.32 2.49 -0.61; O 1.96 -2.73 0.93; O 3.19 -0.91 -1.11", "imaginary_wavenumber_cm⁻¹": 111}, "end": {"it_is": "a fluoride ion", "its_anions": [{"atom": "F", "its_metals_(and_how_many_O_each_has)": "Ga at 1.97 Å (4 O), Ga at 1.97 Å (4 O), Zn at 2.35 Å (4 O)", "Bader_charge_e": -0.8}]}, "end_over_the_start_eV": {"r²SCAN": 0.98, "HSE06": 1.0, "DD-PBE0": 0.97, "HISS": 0.89, "HSE06, relaxed": 0.99}, "barrier_eV": {"r²SCAN": 1.4, "HSE06": 1.46, "DD-PBE0": 1.46, "HISS": 1.44, "HSE06, relaxed": 1.46}, "barrier's_range_across_methods": {"eV": 0.06, "percent_of_their_mean": 4}, "zero-point_change_eV": 0.03, "rates": {"100 °C": {"prefactor_THz": 7.8, "log10_of_the_rate_per_second": {"r²SCAN": -6.0, "HSE06": -6.8, "DD-PBE0": -6.8, "HISS": -6.5, "HSE06, relaxed": -6.8}, "range_in_decades": 0.8}, "250 °C": {"prefactor_THz": 9.8, "log10_of_the_rate_per_second": {"r²SCAN": -0.5, "HSE06": -1.1, "DD-PBE0": -1.0, "HISS": -0.9, "HSE06, relaxed": -1.1}, "range_in_decades": 0.6}, "400 °C": {"prefactor_THz": 11.0, "log10_of_the_rate_per_second": {"r²SCAN": 2.6, "HSE06": 2.1, "DD-PBE0": 2.1, "HISS": 2.3, "HSE06, relaxed": 2.1}, "range_in_decades": 0.5}}}], "barriers_of_the_other_hops_that_were_found,_in_r²SCAN_at_the_lower_cutoff_eV": [1.46, 1.81, 2.17, 2.33, 2.65, 2.69], "notes": ["While its hops were searched, it settled 0.55 eV under the first search's lowest form, in r²SCAN, and they start from there."]}], "note_on_the_runs": "A run of rough relaxations has up to four, with the time of all and the steps of the longest.", "run_times": ["rough r²SCAN relaxations of a search, in our DFT code, 15 runs (154 atoms): 265 to 1,107 s each on 4 vCPUs (AMD EPYC, AMD EPYC 9755, Intel Xeon).", "rough r²SCAN bands, with their saddles and descents, in our DFT code, 38 runs (154 atoms): 180 to 5,720 s each on 4 vCPUs (AMD EPYC, AMD EPYC 9755, Intel Xeon).", "r²SCAN saddle search and single point, in our DFT code (154 atoms): 304 s on 8 vCPUs (AMD EPYC 9755).", "single points in HSE06, DD-PBE0, HISS, with the search for lower states, in our DFT code, 2 runs (154 atoms): 37 to 46 s each on one H100.", "HSE06 saddle search and single point, in our DFT code (154 atoms): 28 s on one H100.", "r²SCAN relaxation and single point, in our DFT code (154 atoms): 159 s on 8 vCPUs (AMD EPYC).", "HSE06 relaxation and single point, in our DFT code (154 atoms): 23 s on one H100.", "the whole cell's rough r²SCAN force constants, by finite differences, in our DFT code, 2 runs (154 atoms): 165 to 167 s each on one H100."]}